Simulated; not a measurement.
{"reaction": "RuOClF3 + HCl → RuOCl2F2 + HF", "what": "Protolysis in the gas: the Cl of HCl takes the place of F on Ru, and that leaves with its H.", "about": "One reaction of two uncharged molecules in the gas. The first is a precursor for atomic layer or chemical vapour deposition, a fragment of one or the product of its earlier exchanges, and the other a co-reactant, etchant, by-product or radical that it may meet. Such reactions run where doses overlap, and are only analogues of those on a surface. The reaction was listed by rule, so the same pair may react faster in another way, and its molecules may never have been made. Each is taken as a monomer, though some, such as BH3 and many of Al's, dimerise. Formulas show which atoms are joined, and no multiple bonds.", "method": {"program": "PySCF 2.15.1, in Gaussian basis sets with density fitting. Elements beyond Kr have scalar-relativistic core potentials, and lighter ones no relativity.", "search": "The learned potential OrbMol-v2 searched each molecule's shapes, conformers and spins. It sought the path from random guesses with the bonds half made, and by drawing the free molecules together, and followed each saddle down on both sides. Isomers of one complex are taken to interconvert freely.", "structures": "The lowest few forms of each molecule and the lowest path's saddles were relaxed in ωB97X-D3(BJ), in def2-TZVP with def2-SVP on C and H. So were that path's intermediates, and the reactants' complex and the deepest one where the potential binds them by over 34 kJ/mol, in one whole spin. That functional also gave the harmonic vibrations (by finite differences), the dipoles, the Mayer bond orders and the Hirshfeld charges, whose free atoms are spherical, spin-restricted Hartree–Fock ones.", "energies": "Single points on those structures in def2-TZVPD, with no counterpoise correction. ωB97M-V is the main method, and each molecule has the spin that is lowest in it. Open shells are unrestricted, and so is a singlet saddle, pair's complex or molecule with a partly filled d shell, where ωB97X-D3(BJ) finds that lower. Those states were tested for stability only in that functional, from which the others start. The d⁰ molecules of Cr, Ru and Os were tested too, unless a doubt says otherwise, but are taken as open shells only where all four functionals prefer that by 8 kJ/mol or more, since exact exchange favours it. Other singlet molecules are restricted and untested. r²SCAN has no exact exchange, and usually puts barriers too low. Spin–orbit coupling is left out, but for the levels of free O, OH and halogen atoms, which are from separate first-order PBE0 runs in our DFT code.", "CCSD(T)": "On restricted Hartree–Fock orbitals with a frozen core, in def2-TZVPP, plus MP2's change on going to def2-QZVPP. It isn't extrapolated to a complete basis. Transition metals' outer s and p shells, and the d shells of Ga to Br and In to I, are correlated in these valence bases with no counterpoise correction, which overbinds their saddles and complexes (by up to 26 kJ/mol, or 39%, in a few tests in MP2).", "thermal_terms": "Ideal gases at 1 bar, of rigid rotors with unscaled harmonic vibrations, each in one conformer. The entropy of modes under about 100 cm⁻¹ is damped by Grimme's formula. All the methods share these terms.", "rates": "Transition-state theory from the free reactants over each saddle, with Eckart's tunnelling. That is in series with their meeting, as hard spheres 5 Å across, and with the products' parting, by detailed balance with such a meeting (or for a single product, with its falling apart at kT/h). They're forward rates, in the limit of high pressure, with any complex in a steady state. An error of 10 kJ/mol changes one eightfold at 300 °C. The shared entropies' error can be tenfold too, and isn't in the spread."}, "known_errors": ["Against measurements on small molecules, ωB97M-V missed three of our five marks. Its reaction enthalpies are off by 7 kJ/mol on average (8%) in 27 cases with no transition metal, which passed, and by 20 (24%) in 14 with one, which missed. Its 16 rates of abstraction are off threefold on average, which passed. Its 12 other rates are off twentyfold, and their changes between like cases by 106%, which missed. The worst are its only two of transition metals: Ti(NMe2)4 with NH3 is ten million times too slow, for no known reason, and Fe(CO)4 with H2, which changes spin, 20,000 times too fast. Its 20 activation energies are off by 7 kJ/mol (42%), which missed. In that order CCSD(T), which lacks that Ti case, is off by 6%, 16%, elevenfold, eightfold and 21%. Four more cases have no calculated rate. Nearly all the rates are of silanes and germanes, and none is of Mo, W, Ru, Rh or Ir, nor of an exchange between centres, a silylation, an addition to an oxo or a transfer of O.", "In 47 random cases with a rate, most of them small, a separate search from other random starts gave one over ten times higher in 1 (2%), by 300,000 times, and over ten times lower in 2.", "DFT refines only the potential's lowest saddle for a stage, unless that fails. "], "molecules": {"RuOClF3": {"spin": "singlet", "reacting_bonds": ["Ru–F 1.84 Å, order 0.82"], "charges_e": ["Ru +0.91"], "dipole_D": 2.18, "symmetry_number": 1}, "HCl": {"spin": "singlet", "reacting_bonds": ["H–Cl 1.28 Å, order 0.99"], "dipole_D": 1.26, "symmetry_number": 1}, "RuOCl2F2": {"spin": "singlet", "reacting_bonds": ["Ru–Cl 2.21 Å, order 1.05"], "charges_e": ["Ru +0.84"], "dipole_D": 2.13, "symmetry_number": 1}, "HF": {"spin": "singlet", "reacting_bonds": ["H–F 0.93 Å, order 0.97"], "dipole_D": 1.9, "symmetry_number": 1}}, "reaction_enthalpy_at_298_K_kJ_mol": {"ωB97M-V": -36.8, "PW6B95-D3(BJ)": -43.7, "PBE0-D3(BJ)": -44.7, "r²SCAN-D4": -32.2, "CCSD(T)": -48.5, "range": "16.3 kJ/mol, 40% of their mean size", "signs": "agree"}, "of_which_zero_point_kJ_mol": 3.9, "reaction_entropy_at_298_K_J_mol_K": -2.9, "ωB97M-V_reaction_free_energy_at_1_bar_kJ_mol": {"100 °C": -35.7, "200 °C": -35.4, "300 °C": -35.1, "400 °C": -34.9}, "paths": [{"whole_spin": "singlet", "tries": 216, "path": "The lowest found. A lower one may exist.", "stages": [{"saddle_between": "the reactants' complex and the products' complex, by descents in DFT", "imaginary_mode_cm-1": "619i", "enthalpy_over_the_free_reactants_at_298_K_kJ_mol": {"ωB97M-V": 35.3, "PW6B95-D3(BJ)": 31.1, "PBE0-D3(BJ)": 27.6, "r²SCAN-D4": 13.9, "CCSD(T)": 27.5, "range": "21.4 kJ/mol, 79% of their mean size", "signs": "agree"}, "of_which_zero_point_kJ_mol": 0.3, "entropy_at_298_K_J_mol_K": -153.6, "parting": ["Ru–F 2.00 Å, order 0.54", "H–Cl 1.42 Å, order 0.66"], "forming": ["Ru–Cl 2.55 Å, order 0.56", "H–F 1.33 Å, order 0.25"], "charge_on_the_first_reactants_atoms_e": -0.06, "structure_Å": "Ru 0.00 0.00 0.00; Cl -0.78 1.63 -1.22; F -1.07 0.65 1.37; F -1.55 -1.26 -0.14; F 0.41 -0.86 -1.59; O 1.44 0.43 0.50; Cl 0.39 -2.16 1.30; H -0.86 -2.08 0.63"}]}], "rates": {"°C": [100, 200, 300, 400], "log10_rate_constant_cm3_per_molecule_and_s": {"ωB97M-V": [-19.3, -18.1, -17.3, -16.7], "PW6B95-D3(BJ)": [-18.7, -17.6, -16.9, -16.3], "PBE0-D3(BJ)": [-18.2, -17.2, -16.6, -16.1], "r²SCAN-D4": [-16.3, -15.7, -15.3, -15.0], "CCSD(T)": [-18.2, -17.2, -16.5, -16.0], "range": [3.0, 2.4, 2.0, 1.7]}, "ωB97M-V_log10_chance_per_collision": [-9.9, -8.7, -7.9, -7.4], "ωB97M-V_limited_at_300_°C_by": "a saddle", "ωB97M-V_tunnelling_factor_at_the_highest_saddle": [1.3, 1.2, 1.1, 1.1]}, "run_times": ["search over shapes, conformers and spins, with the learned potential OrbMol-v2, 4 runs (2 to 6 atoms): 10 to 30 s each on 4 vCPUs (AMD EPYC).", "ωB97X-D3(BJ) relaxations and vibrations, and single points in four functionals, in PySCF, 2 runs (6 atoms): 6,609 to 7,962 s each on 16 vCPUs (AMD EPYC).", "ωB97X-D3(BJ) relaxations and vibrations, and single points in four functionals, in PySCF, 2 runs (2 atoms): 8 to 10 s each on 4 vCPUs (AMD EPYC).", "search for a reaction's path, with the learned potential OrbMol-v2, 2 runs (8 atoms): 201 to 222 s each on 16 vCPUs (AMD EPYC, Intel Xeon).", "ωB97X-D3(BJ) saddle search and vibrations, and single points in four functionals, in PySCF (8 atoms): 2,061 s on 8 vCPUs (AMD EPYC).", "CCSD(T) in a triple-zeta basis, and MP2 in that and a quadruple-zeta one, in PySCF (8 atoms): 1,528 s on 16 vCPUs (AMD EPYC).", "CCSD(T) in a triple-zeta basis, and MP2 in that and a quadruple-zeta one, in PySCF, 2 runs (6 atoms): 775 to 816 s each on 8 vCPUs (AMD EPYC).", "CCSD(T) in a triple-zeta basis, and MP2 in that and a quadruple-zeta one, in PySCF, 2 runs (2 atoms): 4 s each on 4 vCPUs (AMD EPYC)."]}